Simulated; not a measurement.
{"formula": "RbCuS4", "space_group": "P2_12_12_1", "property": "Bader charges", "method": {"name": "r²SCAN, with Bader's analysis of the density", "program": "our DFT code", "known_error": "In our tests on over 100 crystals, our DFT code's and VASP's mean charges of an element differed by 0.01 e in the median, and by about 0.3 e at most, in perchlorates, where our DFT code's match a calculation with all the electrons."}, "notes": ["Sites are numbered by element in the order of the structure's list, and are given only where an element's atoms differ by 0.05 e or more.", "A Bader charge is not an oxidation state: in a salt it's usually smaller, and in an alloy it also counts how the atoms share the space.", "Our own script averages the atoms' charges, and gives any maximum of the density on a bond between two like atoms of a non-metal or metalloid to those atoms.", "The remaining notes are on the crystal's structure and ground state.", "r²SCAN puts Cu's and Ag's filled d levels too high, so such a compound's gap is typically 0.6 to 1.1 eV too narrow, and can close."], "values": {"mean_charges_e": {"Rb": 0.85, "Cu": 0.51, "S": -0.34}, "charges_of_unlike_sites_e": {"S1": -0.14, "S2": -0.19, "S3": -0.51, "S4": -0.52}, "mean_basin_volumes_Å3": {"Rb": 28.2, "Cu": 14.1, "S": 26.2}}, "structure": {"cell": {"a": 5.226, "b": 8.646, "c": 13.073}, "sites": [["Rb", "4a", 0.174, 0.0746, 0.3419], ["Cu", "4a", 0.0261, 0.145, 0.0669], ["S", "4a", 0.0556, 0.5691, 0.9187], ["S", "4a", 0.1419, 0.3584, 0.8429], ["S", "4a", 0.1251, 0.7026, 0.5948], ["S", "4a", 0.1709, 0.902, 0.1054]], "relaxed_in": "r²SCAN", "starting_structure": "a guess, made by putting other elements into another crystal's structure, and relaxing or resizing it with learned potentials"}, "ground_state": {"method": "r²SCAN", "program": "our DFT code", "energy_above_hull_meV_per_atom": 0, "magnetic_order": "none"}, "run_times": {"this_property": ["Our DFT code, r²SCAN single point with Bader charges (24 atoms, 60 k-points): 86 s on 4 vCPUs (Intel Xeon)."]}}